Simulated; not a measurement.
{"title": "V dissolved in TaB₂", "series": ["Guests in TaB₂, between the sites", "Guests in TaB₂, on the Ta site", "V in conducting borides, oxides and phosphides, between the sites", "V in conducting borides, oxides and phosphides, on a metal's site"], "method": "Plane-wave PAW DFT in our DFT code, in a neutral periodic cell of the ideal crystal, of fixed size, at 0 K, with no zero-point energy or spin–orbit coupling. The learned potential PET-OMat-S 1.0 proposed starting structures, and gives none of the values. r²SCAN relaxed them with quicker settings: a 2×2×2 k-mesh, a smearing of 0.2 eV, coarser grids, larger cores for a host's late metals, and plane waves that fade out around 390 eV. r²SCAN's energies are single points at those structures, on a 6×6×5 mesh (interpolated from a coarser one) with that cutoff at 390 eV and a search for lower electronic and magnetic states, and are extrapolated from a smearing of 0.1 eV to none. PBEsol, RPBE and optB86b-vdW gave single points on the coarse mesh, with spin only where r²SCAN has moments and with those structures stretched to each one's own lattice, and take r²SCAN's correction for the mesh. Tantalum has 13 valence electrons.", "definitions": "A solution energy is that of putting one guest atom in the crystal, and is positive where that costs energy. The guest comes from body-centred cubic V. A removed host atom joins its own pure element (body-centred cubic Ta; α-rhombohedral B), so energies for different sites aren't for one equilibrium. A relaxation volume is by how much the defect would swell the crystal at a fixed shape (which the bulk modulus also assumes), from the cell's pressure. The strain energy is roughly what that swelling would take off the solution energy, and hasn't been taken off.", "known_errors": "These solution energies haven't been checked against measurements. In tests, a final mesh 1.6 times as dense moved 9 solution energies by 0.03 eV on average (0.9% of their size, and 0.06 eV at most). Cells of twice the size moved 15 solution energies by 0.05 eV on average (1.4% of their size, and 0.19 eV at most). VASP in our DFT code's place moved 9 solution energies by 0.01 eV on average (0.3% of their size, and 0.03 eV at most).", "host": {"name": "TaB₂", "structure": "AlB₂ type", "space_group": "P6/mmm (191)", "r²SCAN lattice constants, Å": [3.09, 3.09, 3.304], "r²SCAN bulk modulus, GPa": 315, "supercell": "192 sites, at least 12.36 Å from their images", "formation energy, eV per atom": {"r²SCAN": -0.68, "PBEsol": -0.71, "RPBE": -0.63, "optB86b-vdW": -0.66}, "r²SCAN mean Bader charges, e": {"Ta": 1.53, "B": -0.76}}, "sites": {"on the Ta site": {"solution energy, eV": {"against pure Ta": {"r²SCAN": -0.32, "PBEsol": -0.14, "RPBE": -0.24, "optB86b-vdW": -0.21}}, "agreement": "r²SCAN, PBEsol, RPBE and optB86b-vdW put it from -0.32 to -0.14 eV, a spread of 56% of r²SCAN's value.", "in r²SCAN": {"guest's nearest atoms' distances, Å": {"B": [2.4, 2.4, 2.4, 2.4, 2.4, 2.4, 2.4, 2.4, 2.4, 2.4, 2.4, 2.4], "Ta": [3.09, 3.09, 3.09, 3.09, 3.09, 3.09]}, "guest's Bader charge, e": 1.26, "guest's Bader volume, Å³": 8.7, "guest's moment, μB": 1.18, "relaxation volume, Å³": -2.6, "guest's moment in the other methods, μB": {"PBEsol": 0.0, "RPBE": 0.61, "optB86b-vdW": 0.0}, "those distances in the perfect crystal, Å": {"B": [2.43, 2.43, 2.43, 2.43, 2.43, 2.43, 2.43, 2.43, 2.43, 2.43, 2.43, 2.43], "Ta": [3.09, 3.09, 3.09, 3.09, 3.09, 3.09]}, "guest's distance from the site, Å": 0.0, "largest move of a host atom, Å": 0.03, "strain energy of the fixed cell, eV": 0.0, "atoms around the guest (x y z from it, Å)": "B 0.00 1.76 1.63; B -1.53 0.88 1.63; B 0.00 -1.76 1.63; B 1.53 0.88 1.63; B -1.53 -0.88 1.63; B 1.53 -0.88 1.63; B 0.00 1.76 -1.63; B -1.53 0.88 -1.63; B 0.00 -1.76 -1.63; B 1.53 0.88 -1.63; B -1.53 -0.88 -1.63; B 1.53 -0.88 -1.63; Ta -3.09 0.00 0.00; Ta -1.54 2.67 0.00; Ta 1.54 2.67 0.00; Ta 3.09 0.00 0.00; Ta -1.54 -2.67 0.00; Ta 1.54 -2.67 0.00; Ta 0.00 0.00 3.33; Ta 0.00 0.00 -3.33"}}, "added, as an interstitial": {"solution energy, eV": {"r²SCAN": 7.69, "PBEsol": 7.85, "RPBE": 7.33, "optB86b-vdW": 7.49}, "agreement": "r²SCAN, PBEsol, RPBE and optB86b-vdW put it from 7.33 to 7.85 eV, a spread of 7% of r²SCAN's value.", "in r²SCAN": {"form": "The guest is on a site of B, 0.13 Å from its centre. Empty or shared site: B (1.7 Å from the guest). An atom of B (2.0 Å from the guest) lies off the sites, 1.56 Å from an atom of B. An atom of B (2.0 Å from the guest) lies off the sites, 1.56 Å from an atom of B.", "guest's nearest atoms' distances, Å": {"B": [1.97, 1.97, 1.99, 1.99]}, "guest's moment, μB": 0.0, "relaxation volume, Å³": 22.5, "atoms around the guest (x y z from it, Å)": "B 0.00 -1.80 0.78; B 0.00 -1.80 -0.78; B -1.65 1.10 0.00; B 1.66 1.10 0.00; Ta -1.63 -0.75 1.87; Ta -1.63 -0.75 -1.87; Ta 0.00 1.94 1.73; Ta 0.00 1.94 -1.73; Ta 1.63 -0.75 1.87; Ta 1.63 -0.75 -1.87; B -1.42 -2.51 0.00; B 1.43 -2.51 0.00; B -3.10 0.13 0.00; B 3.10 0.13 0.00; B -1.57 2.84 0.00; B 1.58 2.84 0.00; B 0.00 0.13 3.36; B 0.00 0.13 -3.36; B -3.03 -1.64 0.00; B 3.03 -1.64 0.00", "strain energy of the fixed cell, eV": 0.29}}}, "notes_on_the_results": {"doubts": ["In r²SCAN this ideal crystal would gain by forming vacancies at any chemical potentials, so a real one probably differs from it, and nothing is given for an equilibrium."]}, "run_times": ["r²SCAN relaxation of the perfect supercell, in our DFT code (192 atoms): 106 s on 16 vCPUs (AMD EPYC).", "r²SCAN single points at the full cutoff, on the fine mesh with a search for lower electronic states, and on the coarse mesh, in our DFT code (192 atoms): 793 s on 16 vCPUs (AMD EPYC).", "single points in PBEsol, RPBE, optB86b-vdW, in our DFT code (192 atoms): 202 s on 8 vCPUs (AMD EPYC).", "relaxations of a reference crystal or molecule in each functional, in our DFT code, 8 runs (1 to 36 atoms): 5 to 49 s each on 8 vCPUs (AMD EPYC).", "a search for single sites' forms with the learned potential PET-OMat-S 1.0, which only proposes structures (192 atoms): 69 s on 4 vCPUs (AMD EPYC).", "r²SCAN relaxations of one site, in our DFT code (192 atoms): 470 s on 8 vCPUs (AMD EPYC 9755).", "r²SCAN single points at the full cutoff, on the fine mesh with a search for lower electronic states, and on the coarse mesh, in our DFT code, 8 runs (192 to 193 atoms): 27 to 43 s each on one H100.", "single points in PBEsol, RPBE, optB86b-vdW, in our DFT code, 2 runs (192 to 193 atoms): 31 to 44 s each on one H100.", "a search for forms and paths with the learned potential PET-OMat-S 1.0, which only proposes structures (193 atoms): 1,763 s on 8 vCPUs (AMD EPYC).", "a stretch of the search for the lowest path, which is many r²SCAN relaxations and elastic bands, in our DFT code (193 atoms): 810 s on one H100."]}